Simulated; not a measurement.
{"title": "Diffusion of Zn through HfB₂, as an interstitial", "series": ["Guests in HfB₂, between the sites", "Zn in conducting borides, oxides and phosphides, between the sites"], "method": "Plane-wave PAW DFT in our DFT code, in a neutral periodic cell of the ideal crystal, of fixed size, at 0 K, with no zero-point energy or spin–orbit coupling. The learned potentials PET-MAD-S 1.6 and PET-OMat-S 1.0 proposed starting structures, and give none of the values. r²SCAN relaxed them with quicker settings: a 2×2×2 k-mesh, a smearing of 0.2 eV, coarser grids, larger cores for a host's late metals, and plane waves that fade out around 390 eV. r²SCAN's energies are single points at those structures, on a 5×5×5 mesh (interpolated from a coarser one) with that cutoff at 390 eV and a search for lower electronic and magnetic states, and are extrapolated from a smearing of 0.1 eV to none. PBEsol, RPBE and optB86b-vdW gave single points on the coarse mesh, with spin only where r²SCAN has moments and with those structures stretched to each one's own lattice, and take r²SCAN's correction for the mesh.", "search": "As the barrier was high, each potential led a search of its own. In the one that is kept, the potential found 19 forms and tried 92 paths between them. Over both, r²SCAN made 97 relaxations, screened the saddles that could matter by single points, and made 91 climbing-image elastic bands, from bent starts. No saddle's vibrations were calculated. The search lets the guest push out a host atom that stays near, but adds no other defect to the ideal crystal. This is diffusion through the perfect lattice, while in a real film grain boundaries are often much faster.", "definitions": "The migration barrier is the highest saddle of the lowest path found on which the guest can travel without end, over the defect's lowest form. The highest saddle over the guest's own element is the solution energy plus the barrier. The guest comes from hexagonal close-packed Zn. A relaxation volume is by how much the defect would swell the crystal at a fixed shape (which the bulk modulus also assumes), and directions are on the conventional cell's three axes.", "known_errors": "Interstitials' barriers in compounds haven't been checked against measurements. In tests, a final mesh 1.6 times as dense moved 9 barriers by 0.01 eV on average (0.4% of their size, and 0.03 eV at most), and 21 vacancies' formation energies by 0.03 eV on average (1.4% of their size, and 0.13 eV at most). Cells of twice the size moved 14 barriers by 0.09 eV on average (3.0% of their size, and 0.39 eV at most), and 12 vacancies' formation energies by 0.07 eV on average (2.3% of their size, and 0.29 eV at most). VASP in our DFT code's place moved 7 barriers by 0.01 eV on average (0.3% of their size, and 0.02 eV at most), and 4 vacancies' formation energies by 0.01 eV on average (0.3% of their size, and 0.02 eV at most). The search can miss a lower path or form. Of 53 routes that a test searched again, twice as hard and with other potentials, 4 ended with a saddle or a resting form over 0.1 eV lower, and 2 with one that much higher, by up to 23% of the barrier. ", "doubts": ["Some of these results are doubtful; see the notes after them."], "host": {"name": "HfB₂", "structure": "AlB₂ type", "space_group": "P6/mmm (191)", "r²SCAN lattice constants, Å": [3.137, 3.137, 3.479], "r²SCAN bulk modulus, GPa": 258, "supercell": "192 sites, at least 12.55 Å from their images", "formation energy, eV per atom": {"r²SCAN": -1.07, "PBEsol": -1.08, "RPBE": -0.98, "optB86b-vdW": -1.04}, "r²SCAN mean Bader charges, e": {"Hf": 1.7, "B": -0.85}, "r²SCAN chemical potentials, in eV from the pure elements'": {"Hf-rich": {"Hf": 0.0, "B": -1.6}, "B-rich": {"Hf": -3.21, "B": 0.0}}}, "values": {"migration barrier, eV": {"r²SCAN": 3.51, "PBEsol": 3.31, "RPBE": 3.5, "optB86b-vdW": 3.4}, "solution energy, eV": {"r²SCAN": 8.48, "PBEsol": 8.51, "RPBE": 8.27, "optB86b-vdW": 8.33}, "highest saddle over the guest's own element, eV": {"r²SCAN": 11.99, "PBEsol": 11.82, "RPBE": 11.77, "optB86b-vdW": 11.73}, "directions": "That barrier is for travel along [0 0 1] or any equivalent.", "migration barrier in all three dimensions (an upper bound), eV": {"r²SCAN": 3.59, "PBEsol": 3.32, "RPBE": 3.63, "optB86b-vdW": 3.46}, "with the guest never resting on a host atom's site": {"lowest such form over the lowest of all, eV": {"r²SCAN": 3.33, "PBEsol": 3.09, "RPBE": 3.36, "optB86b-vdW": 3.22}, "migration barrier from that form, eV": {"r²SCAN": 0.26, "PBEsol": 0.23, "RPBE": 0.26, "optB86b-vdW": 0.24}}, "agreement": "r²SCAN, PBEsol, RPBE and optB86b-vdW put the migration barrier from 3.31 to 3.51 eV, a spread of 6% of r²SCAN's value."}, "rates": {"about": "Each is log₁₀ of a rate in s⁻¹, as ν exp(−E/kT) with that functional's energy. ν is 9.6 THz, the frequency in a sine-shaped well of the limiting hop's r²SCAN height, length and mass. That leaves out the entropy and the number of equivalent hops, which can add two or more decades, and an error of 0.1 eV is 0.75 decades at 400 °C.", "one interstitial's passages over the highest saddle": {"100 °C": {"r²SCAN": -34.5, "PBEsol": -31.7, "RPBE": -34.3, "optB86b-vdW": -32.9}, "400 °C": {"r²SCAN": -13.3, "PBEsol": -11.8, "RPBE": -13.2, "optB86b-vdW": -12.5}, "800 °C": {"r²SCAN": -3.5, "PBEsol": -2.6, "RPBE": -3.5, "optB86b-vdW": -3.0}}}, "the lowest form, in r²SCAN": {"form": "The guest is on a site of B, 0.05 Å from its centre. Empty or shared site: B (1.8 Å from the guest). An atom of B (2.0 Å from the guest) lies off the sites, 1.42 Å from an atom of B. An atom of B (2.0 Å from the guest) lies off the sites, 1.42 Å from an atom of B.", "guest's nearest atoms' distances, Å": {"B": [2.0, 2.0, 2.03, 2.04]}, "guest's moment, μB": 0.0, "relaxation volume, Å³": 22.8, "atoms around the guest (x y z from it, Å)": "B -1.72 1.02 0.00; B 1.72 1.02 0.00; B 0.71 -1.91 0.00; B -0.71 -1.91 0.00; Hf 0.00 1.89 -1.78; Hf 0.00 1.89 1.78; Hf -1.69 -0.85 -1.82; Hf -1.69 -0.85 1.82; Hf 1.69 -0.85 1.82; Hf 1.69 -0.85 -1.82; B -1.59 2.77 0.00; B 1.59 2.77 0.00; B -3.21 0.06 0.00; B 3.21 0.06 0.00; B 1.95 -2.77 0.00; B -1.95 -2.77 0.00; B 0.00 0.05 -3.47; B 0.00 0.05 3.47"}, "the highest saddle, in r²SCAN": {"on a hop in which": "an atom of B moves 1.99 Å and the guest moves 1.23 Å", "guest's nearest atoms' distances, Å": {"B": [1.76, 2.02, 2.1, 2.1], "Hf": [2.27, 2.28]}, "guest's Bader charge, e": -0.39, "guest's Bader volume, Å³": 10.5, "guest's moment, μB": 0.0, "relaxation volume, Å³": 21.0, "atoms around the guest (x y z from it, Å)": "B 0.30 -0.20 1.72; B -1.62 0.93 0.78; B 1.72 0.82 0.86; B 0.14 -1.91 0.86; Hf 0.11 1.97 -1.13; Hf -1.65 -1.08 -1.13; Hf 1.82 -1.05 -1.07; B 0.10 -0.06 -2.73; Hf 0.10 1.80 2.56; Hf -1.53 -1.00 2.56; B -1.48 2.67 0.75; B -3.06 -0.06 0.76; B 1.68 2.65 0.78; B -1.46 -2.78 0.78; B -1.48 0.85 -2.75; B 1.68 0.85 -2.74; B 0.10 -1.89 -2.74; B 3.27 -0.08 0.78; B 1.70 -2.80 0.78; Hf 1.87 -1.07 2.66"}, "path": {"about": "Energies here are r²SCAN's with the quicker settings, over form A, which is the lowest with the final ones. These hops can be repeated without end, and each round advances the guest by 3.48 Å along [0 0 1] on average.", "forms": {"A": {"energy, eV": 0.0, "form": "The guest is on a site of B, 0.05 Å from its centre. Empty or shared site: B (1.8 Å from the guest). An atom of B (2.0 Å from the guest) lies off the sites, 1.42 Å from an atom of B. An atom of B (2.0 Å from the guest) lies off the sites, 1.42 Å from an atom of B."}, "B": {"energy, eV": 0.25, "form": "The guest is on a site of B, 0.03 Å from its centre. Empty or shared site: B (1.8 Å from the guest). An atom of B (2.0 Å from the guest) lies off the sites, 1.5 Å from an atom of B. An atom of B (2.0 Å from the guest) lies off the sites, 1.5 Å from an atom of B."}, "C": {"energy, eV": 0.73, "form": "The guest is on a site of B, 0.07 Å from its centre. An atom of B (2.1 Å from the guest) lies off the sites, 1.76 Å from an atom of B."}, "D": {"energy, eV": 0.75, "form": "The guest is on a site of B, 0.07 Å from its centre. An atom of B (2.5 Å from the guest) lies off the sites, 1.49 Å from an atom of B."}, "E": {"energy, eV": 3.28, "form": "The guest lies off the sites, 1.17 Å from the nearest."}}, "hops": [{"from": "A", "to": "B", "in which": "an atom of B moves 1.04 Å and an atom of B moves 1.03 Å", "top, eV": 0.59}, {"from": "B", "to": "C", "in which": "an atom of B moves 1.31 Å", "top, eV": 1.08}, {"from": "C", "to": "D", "in which": "an atom of B moves 1.27 Å", "top, eV": 0.99}, {"from": "D", "to": "E", "in which": "an atom of B moves 1.99 Å and the guest moves 1.23 Å", "top, eV": 3.45}, {"from": "E", "to": "E", "in which": "the guest moves 1.13 Å", "top, eV": 3.44}, {"from": "E", "to": "D", "in which": "an atom of B moves 1.99 Å and the guest moves 1.23 Å", "top, eV": 3.45}, {"from": "D", "to": "C", "in which": "an atom of B moves 1.27 Å", "top, eV": 0.99}, {"from": "C", "to": "B", "in which": "an atom of B moves 1.31 Å", "top, eV": 1.08}, {"from": "B", "to": "A", "in which": "an atom of B moves 1.04 Å and an atom of B moves 1.03 Å", "top, eV": 0.59}]}, "notes_on_the_results": {"doubts": ["The search stopped with hops still untried that might give a lower path."]}, "run_times": ["r²SCAN relaxation of the perfect supercell, in our DFT code (192 atoms): 156 s on 16 vCPUs (AMD EPYC).", "r²SCAN single points at the full cutoff, on the fine mesh with a search for lower electronic states, and on the coarse mesh, in our DFT code (192 atoms): 618 s on 32 vCPUs (AMD EPYC).", "single points in PBEsol, RPBE, optB86b-vdW, in our DFT code (192 atoms): 311 s on 8 vCPUs (AMD EPYC).", "relaxations of a reference crystal or molecule in each functional, in our DFT code, 8 runs (2 to 36 atoms): 5 to 49 s each on 8 vCPUs (AMD EPYC).", "a search for forms and paths with the learned potential PET-OMat-S 1.0, which only proposes structures (193 atoms): 4,194 s on 8 vCPUs (AMD EPYC).", "a stretch of the search for the lowest path, which is many r²SCAN relaxations and elastic bands, in our DFT code, 3 runs (193 atoms): 1,585 to 2,784 s each on one H100.", "a search for forms and paths with the learned potential PET-MAD-S 1.6, which only proposes structures (193 atoms): 6,374 s on 8 vCPUs (AMD EPYC).", "r²SCAN single points at the full cutoff, on the fine mesh with a search for lower electronic states, and on the coarse mesh, in our DFT code, 5 runs (193 atoms): 40 to 47 s each on one H100.", "single points in PBEsol, RPBE, optB86b-vdW, in our DFT code (193 atoms): 34 s on one H100."]}